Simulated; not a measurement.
{"material": "C2/c V₂Se₉(110) on F-43m ZnS(110)", "family": "junctions of semiconductors and insulators", "design": {"substrate": "ZnS", "film": "V2Se9", "fit": 1}, "method": "One abrupt interface between two stoichiometric slabs in vacuum, at 0 K, with the film strained to the substrate. Indices are on the axes of each space group's standard setting. Each crystal was relaxed beforehand in r²SCAN+rVV10 in VASP. The learned potential PET-MAD ranked its faces and endings, and with D3 chose the arrangement, and but for magnetic metals and some other magnets set the film's thinning and inner displacements and each slab's far face, which DFT holds as they are. r²SCAN+rVV10 in our DFT code (PAW, 480 eV, dipole correction) relaxed up to 6 Å on each side of the interface, and the same atoms of each slab alone, for up to three pairs of endings. The values are those of the pair with the highest work of separation less the cost of its two cuts, which is the potential's less what the bare slabs gain in DFT. Band edges are those of the unstrained bulk crystals in HSE06, plus any spin–orbit shift from r²SCAN in VASP, lined up by the atoms' potentials in each slab's middle, and followed to the interface along any field there.", "check_against_measurements": {"summary": "The valence offsets were compared with published measurements on 103 pairs, whatever face was measured, and the conduction offsets on 40, many of them derived from measured gaps. They were 0.91 and 0.93 eV off (root mean square). Half of the valence offsets were within 0.38 eV, but 19 missed by over 1 eV, and the worst by 3.9 eV. Sorted afterwards, those with a face that is said to be made neutral by a partly filled plane, or with a warning of a field, did no better than predicting no change, and those with a gap of over 6 eV were about 1.2 eV off. The work and the dipole are unchecked. About a fifth of the library was added after this comparison: most of its magnets, ordered alloys and semimetals, every crystal of over 24 atoms, and those with Pr, Nd or a noble gas.", "properties": {"valence offset": {"bar": "missed, with a mean error in a change of 0.92 eV, against a bar of 0.35 and 1.76 for predicting no change", "least_change_taken_as_resolved": "0.95 eV"}, "conduction offset": {"bar": "missed, with a mean error in a change of 0.70 eV, against a bar of 0.35 and 1.42 for predicting no change", "least_change_taken_as_resolved": "0.95 eV"}}}, "known_limit": "Our DFT code often warns that a k-mesh, which is shifted off Γ, lacks the crystal's symmetry. For 107 bulk crystals with that warning, the HSE06 gaps were within 0.1 eV of VASP's. Its effect on the slabs is untested.", "warnings": ["Nothing tests how far the two crystals would react in time, or whether this interface could be grown. Other faces, endings or oxygen contents can give very different values."], "caution": "Some of these results are doubtful; see the notes after them.", "substrate": {"formula": "ZnS", "space_group": "F-43m", "lattice_lengths_A": [5.37, 5.37, 5.37], "face": "(110)", "cells_in_the_ending": 1, "outer_planes_before_relaxing": "ZnS, ZnS at 1.9 Å", "on_the_relaxed_bare_face": "each element's outermost atom lies at a depth of 0.0 Å for S and 0.6 Å for Zn", "hse06_gap_eV": 3.4, "r2scan_rvv10_gap_without_spin_orbit_coupling_eV": 2.7, "spin_orbit_coupling_included": true, "bare_ionisation_energy_eV": 6.79, "bare_electron_affinity_eV": 3.39}, "film": {"formula": "V2Se9", "space_group": "C2/c", "lattice_lengths_A": [10.542, 12.554, 8.15], "face": "(110)", "cells_in_the_ending": 1, "outer_planes_before_relaxing": "Se, Se at 0.7 Å, VSe at 1.1 Å, Se₄ at 2.4 Å (the cut goes through a plane of Se₂, and leaves it partly filled, with Se)", "on_the_relaxed_bare_face": "each element's outermost atom lies at a depth of 0.0 Å for Se and 1.8 Å for V", "note": "The lattice lengths are the unstrained crystal's, and the bare levels the strained film's.", "hse06_gap_eV": 1.53, "r2scan_rvv10_gap_without_spin_orbit_coupling_eV": 0.8, "spin_orbit_coupling_included": true, "bare_ionisation_energy_eV": 5.73, "bare_electron_affinity_eV": 4.19}, "fit": "2 cells of V₂Se₉(110) on 6 of ZnS(110), with [1-12] along [001], in 122.4 Å² and 252 atoms; the film is strained by −3.7% and −4.7% in the plane and +3.6% along its normal", "values": {"valence_offset_eV": 0.71, "conduction_offset_eV": -1.16, "work_of_separation_J_per_m2": 0.3, "shortest_distance_across_A": 2.45, "interface_dipole_eV": -0.36, "alignment": "straddling (type I), with the lower conduction edge in V₂Se₉ and the higher valence edge in V₂Se₉"}, "standard_errors": {}, "definitions": {"valence_offset_eV": "The film's valence edge less the substrate's.", "conduction_offset_eV": "The film's conduction edge less the substrate's.", "work_of_separation_J_per_m2": "The energy to part the interface into two relaxed slabs, with the film still strained.", "shortest_distance_across_A": "The shortest distance between an atom of the substrate and one of the film.", "interface_dipole_eV": "How far joining raises the film's levels against the substrate's, from where a common vacuum level puts them."}, "search": ["the learned potential PET-MAD, with D3's dispersion, relaxed 32 placings, and has a work of separation of 0.37 J/m² for this one", "ZnS ends, before relaxing and in one cell of its face, in ZnS, ZnS at 1.9 Å", "V₂Se₉ ends, before relaxing and in one cell of its face, in Se, Se at 0.7 Å, VSe at 1.1 Å, Se₄ at 2.4 Å (the cut goes through a plane of Se₂, and leaves it partly filled, with Se)"], "other_endings": [], "bonding": "shortest distance across 2.45 Å (Se–S, the film's atom first); contacts within 1.17 times their covalent radii and 0.7 Å of both atoms' shortest: Se–S 0.8 per nm² at 2.45 Å, Se–Zn 4.1 per nm² at 2.53–2.64 Å, V–S 1.6 per nm² at 2.54–2.59 Å", "structure": {"cell_A": [[0.0, 10.741, 0.0], [-11.392, 0.0, 0.0], [0.0, 0.0, 57.6]], "symbols": "Zn S Zn S Zn S Zn S Zn S Zn S Zn S Zn S Zn S Zn S Zn S Zn S Zn S Zn S Zn S Zn S Zn S Zn S Zn S Zn S Zn S Zn S Zn S Zn S Zn S Zn S Zn S Zn S Zn S Zn S Zn S Zn S Zn S Zn S Zn S Zn S Zn S Zn S Zn S Zn S Zn S Zn S Zn S Zn S Zn S Zn S Zn S Zn S Zn S Zn S Zn S Zn S Zn S Zn S Zn S Zn S Zn S Zn S Zn S Zn S Se Se V Se Se Se Se Se V Se Se Se Se V Se Se Se Se Se V Se Se Se Se V Se Se Se Se Se V Se Se Se Se V Se Se Se Se Se V Se Se Se Se V Se Se Se Se Se V Se Se Se Se V Se Se Se Se Se V Se Se Se Se V Se Se Se Se Se V Se Se Se Se V Se Se Se Se Se V Se Se Se Se V Se Se Se Se Se V Se Se Se Se V Se Se Se Se Se V Se Se Se Se V Se Se Se Se Se V Se Se Se Se V Se Se Se Se Se V Se Se", "substrate_atoms": 120, "positions_from_the_learned_potential_A": [[-5.7, 3.07, 7.61], [-3.8, 4.12, 7.04], [-7.59, 10.74, 8.98], [-5.7, 1.34, 9.08], [-5.7, 2.7, 10.99], [-7.59, 4.05, 10.94], [-3.8, 5.37, 12.86], [-5.7, 1.34, 12.86], [-5.7, 2.69, 14.76], [-3.8, 4.03, 14.76], [-7.6, 0.0, 16.66], [-5.7, 1.34, 16.66], [-5.7, 2.69, 18.56], [-7.6, 4.03, 18.56], [-7.59, 0.04, 20.42], [-5.68, 1.37, 20.47], [-5.76, 2.65, 22.43], [-7.62, 4.06, 22.38], [-7.64, 0.03, 24.18], [-5.91, 1.5, 24.38], [-5.7, 8.44, 7.61], [-3.8, 9.49, 7.04], [-7.59, 5.37, 8.98], [-5.7, 6.71, 9.08], [-5.7, 8.07, 10.99], [-7.59, 9.42, 10.94], [-3.8, 10.74, 12.86], [-5.7, 6.71, 12.86], [-5.7, 8.06, 14.76], [-3.8, 9.4, 14.76], [-7.6, 5.37, 16.66], [-5.7, 6.71, 16.66], [-5.7, 8.06, 18.56], [-7.6, 9.4, 18.56], [-7.63, 5.36, 20.44], [-5.72, 6.7, 20.46], [-5.69, 8.13, 22.29], [-7.6, 9.43, 22.29], [-7.52, 5.71, 23.96], [-5.41, 6.76, 24.21], [-1.9, 3.07, 7.61], [-0.0, 4.12, 7.04], [-3.8, 10.74, 8.98], [-1.9, 1.34, 9.08], [-1.9, 2.7, 10.99], [-3.8, 4.05, 10.94], [-0.0, 5.37, 12.86], [-1.9, 1.34, 12.86], [-1.9, 2.69, 14.76], [-0.0, 4.03, 14.76], [-3.8, 0.0, 16.66], [-1.9, 1.34, 16.66], [-1.9, 2.69, 18.56], [-3.8, 4.03, 18.56], [-3.79, 0.0, 20.45], [-1.88, 1.34, 20.42], [-1.93, 2.67, 22.32], [-3.82, 3.99, 22.3], [-4.22, 0.01, 24.16], [-2.21, 1.18, 24.09], [-1.9, 8.44, 7.61], [-0.0, 9.49, 7.04], [-3.8, 5.37, 8.98], [-1.9, 6.71, 9.08], [-1.9, 8.07, 10.99], [-3.8, 9.42, 10.94], [-0.0, 10.74, 12.86], [-1.9, 6.71, 12.86], [-1.9, 8.06, 14.76], [-0.0, 9.4, 14.76], [-3.8, 5.37, 16.66], [-1.9, 6.71, 16.66], [-1.9, 8.06, 18.56], [-3.8, 9.4, 18.56], [-3.81, 5.38, 20.42], [-1.91, 6.71, 20.47], [-1.87, 7.99, 22.44], [-3.78, 9.38, 22.34], [-3.47, 5.63, 23.79], [-1.72, 6.82, 24.42], [-9.5, 3.07, 7.61], [-7.6, 4.12, 7.04], [-11.39, 10.74, 8.98], [-9.49, 1.34, 9.08], [-9.49, 2.7, 10.99], [-11.39, 4.05, 10.94], [-7.6, 5.37, 12.86], [-9.49, 1.34, 12.86], [-9.49, 2.69, 14.76], [-7.6, 4.03, 14.76], [0.0, 0.0, 16.66], [-9.49, 1.34, 16.66], [-9.49, 2.69, 18.56], [0.0, 4.03, 18.56], [-11.36, 0.03, 20.4], [-9.48, 1.4, 20.52], [-9.53, 2.71, 22.48], [-0.03, 4.04, 22.43], [-0.19, 0.2, 23.77], [-9.66, 1.31, 24.43], [-9.5, 8.44, 7.61], [-7.6, 9.49, 7.04], [-11.39, 5.37, 8.98], [-9.49, 6.71, 9.08], [-9.49, 8.07, 10.99], [-11.39, 9.42, 10.94], [-7.6, 10.74, 12.86], [-9.49, 6.71, 12.86], [-9.49, 8.06, 14.76], [-7.6, 9.4, 14.76], [0.0, 5.37, 16.66], [-9.49, 6.71, 16.66], [-9.49, 8.06, 18.56], [0.0, 9.4, 18.56], [-0.01, 5.34, 20.48], [-9.52, 6.71, 20.45], [-9.44, 8.02, 22.38], [-11.37, 9.34, 22.24], [-11.2, 5.53, 24.24], [-9.36, 6.92, 24.37], [-4.94, 1.44, 50.56], [-5.36, 4.6, 49.54], [-6.31, 2.29, 48.78], [-6.29, 10.71, 49.42], [-3.64, 4.69, 47.92], [-8.09, 3.9, 48.35], [-2.07, 1.54, 47.65], [-5.55, 7.49, 47.64], [-6.04, 5.11, 47.12], [-8.3, 1.7, 47.39], [-5.16, 2.57, 46.82], [-1.65, 4.26, 45.4], [-4.95, 10.54, 45.43], [-6.64, 7.15, 45.41], [-7.27, 4.74, 44.96], [-5.05, 5.33, 44.79], [-10.23, 3.03, 44.53], [-3.17, 2.4, 44.46], [-6.98, 1.62, 43.22], [-6.1, 10.01, 43.18], [-1.48, 2.3, 42.84], [-2.5, 5.44, 42.06], [-4.03, 0.03, 42.05], [-5.04, 3.18, 41.28], [-6.13, 0.84, 40.93], [-5.25, 9.23, 40.88], [-3.34, 3.07, 39.67], [-7.68, 2.46, 39.58], [-7.21, 5.52, 39.3], [-4.99, 6.04, 39.33], [-5.57, 3.69, 38.72], [-7.26, 0.31, 38.7], [-4.88, 1.22, 38.68], [-1.09, 2.87, 37.09], [-10.1, 3.79, 37.07], [-6.07, 5.77, 37.06], [-6.65, 3.42, 36.45], [-4.43, 3.95, 36.47], [-3.97, 7.01, 36.19], [-2.61, 1.01, 36.12], [-6.42, 0.23, 34.88], [-11.24, 3.25, 34.84], [-6.62, 6.28, 34.5], [-1.94, 4.05, 33.72], [-9.16, 4.02, 33.71], [-4.48, 1.8, 32.94], [-5.57, 10.2, 32.59], [-4.69, 7.84, 32.54], [-2.73, 1.66, 31.37], [-7.09, 1.07, 31.26], [-6.48, 4.19, 31.07], [-4.25, 4.69, 30.8], [-4.97, 2.31, 30.38], [-1.01, 4.33, 30.33], [-4.29, 10.58, 30.36], [-6.36, 6.87, 28.79], [-9.38, 2.47, 28.76], [-5.56, 4.35, 28.71], [-6.17, 2.01, 28.2], [-3.96, 2.52, 28.04], [-3.57, 5.48, 27.35], [-7.93, 5.0, 28.13], [-5.07, 9.6, 26.39], [-5.26, 7.21, 26.64], [-6.52, 4.93, 26.26], [-1.17, 2.94, 25.65], [-10.64, 6.81, 50.56], [-11.06, 9.97, 49.54], [-0.61, 7.66, 48.78], [-0.6, 5.34, 49.42], [-9.33, 10.06, 47.92], [-2.39, 9.27, 48.35], [-7.76, 6.91, 47.65], [-11.24, 2.12, 47.64], [-0.35, 10.48, 47.12], [-2.6, 7.07, 47.39], [-10.86, 7.94, 46.82], [-7.35, 9.63, 45.4], [-10.64, 5.17, 45.43], [-0.95, 1.78, 45.41], [-1.57, 10.11, 44.96], [-10.75, 10.7, 44.79], [-4.53, 8.4, 44.53], [-8.87, 7.77, 44.46], [-1.28, 6.99, 43.22], [-0.4, 4.64, 43.18], [-7.18, 7.67, 42.84], [-8.2, 0.07, 42.06], [-9.72, 5.4, 42.05], [-10.73, 8.56, 41.28], [-0.43, 6.21, 40.93], [-10.95, 3.86, 40.88], [-9.03, 8.44, 39.67], [-1.98, 7.83, 39.58], [-1.51, 0.15, 39.3], [-10.68, 0.67, 39.33], [-11.27, 9.06, 38.72], [-1.56, 5.68, 38.7], [-10.57, 6.59, 38.68], [-6.78, 8.24, 37.09], [-4.4, 9.16, 37.07], [-0.37, 0.4, 37.06], [-0.96, 8.8, 36.45], [-10.13, 9.32, 36.47], [-9.67, 1.64, 36.19], [-8.31, 6.38, 36.12], [-0.72, 5.6, 34.88], [-5.54, 8.62, 34.84], [-0.93, 0.91, 34.5], [-7.64, 9.42, 33.72], [-3.47, 9.39, 33.71], [-10.18, 7.17, 32.94], [-11.26, 4.83, 32.59], [-10.39, 2.47, 32.54], [-8.41, 7.04, 31.41], [-1.4, 6.46, 31.25], [-0.87, 9.54, 31.02], [-10.03, 10.06, 30.98], [-10.66, 7.7, 30.43], [-6.7, 9.69, 30.33], [-9.99, 5.23, 30.4], [-0.55, 1.5, 28.8], [-3.42, 7.66, 28.19], [-11.15, 9.77, 28.76], [-0.39, 7.43, 28.18], [-9.54, 7.95, 28.19], [-8.98, 0.33, 27.83], [-2.06, 10.45, 27.82], [-10.74, 4.37, 26.49], [-10.62, 1.94, 26.7], [-0.26, 10.31, 26.31], [-7.29, 8.97, 25.95]], "relaxed_positions_A": [[-5.7, 3.07, 7.61], [-3.8, 4.12, 7.04], [-7.59, 10.74, 8.98], [-5.7, 1.34, 9.08], [-5.7, 2.7, 10.99], [-7.59, 4.05, 10.94], [-3.8, 5.37, 12.86], [-5.7, 1.34, 12.86], [-5.7, 2.69, 14.76], [-3.8, 4.03, 14.76], [-7.6, 0.0, 16.66], [-5.7, 1.34, 16.66], [-5.7, 2.69, 18.56], [-7.6, 4.03, 18.56], [-7.59, 0.04, 20.43], [-5.69, 1.37, 20.47], [-5.75, 2.64, 22.45], [-7.63, 4.04, 22.39], [-7.62, 0.02, 24.21], [-5.88, 1.5, 24.4], [-5.7, 8.44, 7.61], [-3.8, 9.49, 7.04], [-7.59, 5.37, 8.98], [-5.7, 6.71, 9.08], [-5.7, 8.07, 10.99], [-7.59, 9.42, 10.94], [-3.8, 10.74, 12.86], [-5.7, 6.71, 12.86], [-5.7, 8.06, 14.76], [-3.8, 9.4, 14.76], [-7.6, 5.37, 16.66], [-5.7, 6.71, 16.66], [-5.7, 8.06, 18.56], [-7.6, 9.4, 18.56], [-7.63, 5.35, 20.45], [-5.72, 6.7, 20.46], [-5.7, 8.14, 22.3], [-7.61, 9.44, 22.3], [-7.54, 5.7, 23.98], [-5.49, 6.82, 24.21], [-1.9, 3.07, 7.61], [-0.0, 4.12, 7.04], [-3.8, 10.74, 8.98], [-1.9, 1.34, 9.08], [-1.9, 2.7, 10.99], [-3.8, 4.05, 10.94], [0.0, 5.37, 12.86], [-1.9, 1.34, 12.86], [-1.9, 2.69, 14.76], [0.0, 4.03, 14.76], [-3.8, 0.0, 16.66], [-1.9, 1.34, 16.66], [-1.9, 2.69, 18.56], [-3.8, 4.03, 18.56], [-3.8, 0.01, 20.46], [-1.89, 1.34, 20.42], [-1.95, 2.67, 22.32], [-3.83, 4.01, 22.36], [-4.24, -0.05, 24.24], [-2.18, 1.13, 24.08], [-1.9, 8.44, 7.61], [-0.0, 9.49, 7.04], [-3.8, 5.37, 8.98], [-1.9, 6.71, 9.08], [-1.9, 8.07, 10.99], [-3.8, 9.42, 10.94], [0.0, 10.74, 12.86], [-1.9, 6.71, 12.86], [-1.9, 8.06, 14.76], [0.0, 9.4, 14.76], [-3.8, 5.37, 16.66], [-1.9, 6.71, 16.66], [-1.9, 8.06, 18.56], [-3.8, 9.4, 18.56], [-3.82, 5.36, 20.45], [-1.92, 6.69, 20.45], [-1.89, 7.99, 22.39], [-3.78, 9.4, 22.35], [-3.54, 5.64, 23.91], [-1.72, 6.83, 24.35], [-9.5, 3.07, 7.61], [-7.6, 4.12, 7.04], [-11.39, 10.74, 8.98], [-9.49, 1.34, 9.08], [-9.49, 2.7, 10.99], [-11.39, 4.05, 10.94], [-7.6, 5.37, 12.86], [-9.49, 1.34, 12.86], [-9.49, 2.69, 14.76], [-7.6, 4.03, 14.76], [0.0, 0.0, 16.66], [-9.49, 1.34, 16.66], [-9.49, 2.69, 18.56], [0.0, 4.03, 18.56], [-11.36, 0.03, 20.4], [-9.48, 1.39, 20.51], [-9.54, 2.7, 22.48], [-0.03, 4.02, 22.42], [-0.16, 0.1, 23.81], [-9.64, 1.29, 24.42], [-9.5, 8.44, 7.61], [-7.6, 9.49, 7.04], [-11.39, 5.37, 8.98], [-9.49, 6.71, 9.08], [-9.49, 8.07, 10.99], [-11.39, 9.42, 10.94], [-7.6, 10.74, 12.86], [-9.49, 6.71, 12.86], [-9.49, 8.06, 14.76], [-7.6, 9.4, 14.76], [0.0, 5.37, 16.66], [-9.49, 6.71, 16.66], [-9.49, 8.06, 18.56], [0.0, 9.4, 18.56], [-0.01, 5.34, 20.48], [-9.51, 6.7, 20.45], [-9.45, 8.0, 22.39], [-11.37, 9.31, 22.2], [-11.23, 5.51, 24.24], [-9.39, 6.9, 24.38], [-4.91, 1.53, 50.63], [-5.34, 4.69, 49.61], [-6.28, 2.38, 48.85], [-6.27, 10.8, 49.49], [-3.61, 4.78, 47.99], [-8.06, 3.99, 48.43], [-2.04, 1.63, 47.73], [-5.52, 7.58, 47.71], [-6.02, 5.2, 47.19], [-8.27, 1.79, 47.47], [-5.14, 2.66, 46.9], [-1.62, 4.35, 45.48], [-4.92, 10.63, 45.51], [-6.62, 7.24, 45.48], [-7.24, 4.83, 45.04], [-5.03, 5.42, 44.87], [-10.21, 3.12, 44.6], [-3.15, 2.49, 44.54], [-6.95, 1.71, 43.3], [-6.07, 10.1, 43.25], [-1.46, 2.39, 42.91], [-2.47, 5.53, 42.13], [-4.0, 0.12, 42.12], [-5.01, 3.28, 41.35], [-6.1, 0.93, 41.0], [-5.23, 9.32, 40.96], [-3.31, 3.16, 39.74], [-7.65, 2.55, 39.66], [-7.18, 5.61, 39.38], [-4.96, 6.13, 39.4], [-5.55, 3.78, 38.8], [-7.24, 0.4, 38.77], [-4.85, 1.31, 38.75], [-1.06, 2.96, 37.16], [-10.07, 3.88, 37.15], [-6.04, 5.86, 37.13], [-6.63, 3.52, 36.53], [-4.41, 4.04, 36.55], [-3.95, 7.1, 36.26], [-2.59, 1.1, 36.2], [-6.39, 0.32, 34.96], [-11.21, 3.34, 34.92], [-6.6, 6.37, 34.57], [-1.92, 4.14, 33.79], [-9.14, 4.11, 33.78], [-4.45, 1.89, 33.02], [-5.54, 10.29, 32.66], [-4.67, 7.93, 32.62], [-2.71, 1.74, 31.42], [-7.11, 1.17, 31.34], [-6.42, 4.32, 31.01], [-4.18, 4.78, 30.74], [-4.95, 2.39, 30.44], [-0.95, 4.36, 30.43], [-4.27, 10.65, 30.45], [-6.13, 7.07, 28.88], [-9.51, 2.5, 28.74], [-5.56, 4.43, 28.64], [-6.15, 2.05, 28.26], [-3.91, 2.52, 28.18], [-3.62, 5.34, 27.04], [-8.03, 4.84, 28.13], [-5.07, 9.64, 26.51], [-5.28, 7.18, 26.77], [-6.61, 4.9, 26.3], [-1.21, 2.84, 25.54], [-10.61, 6.9, 50.63], [-11.03, 10.06, 49.61], [-0.58, 7.75, 48.85], [-0.57, 5.43, 49.49], [-9.31, 10.15, 47.99], [-2.36, 9.36, 48.43], [-7.74, 7.0, 47.73], [-11.22, 2.21, 47.71], [-0.32, 10.57, 47.19], [-2.57, 7.16, 47.47], [-10.83, 8.03, 46.9], [-7.32, 9.72, 45.48], [-10.62, 5.26, 45.51], [-0.92, 1.87, 45.48], [-1.55, 10.2, 45.04], [-10.72, 10.79, 44.87], [-4.51, 8.49, 44.6], [-8.84, 7.86, 44.54], [-1.26, 7.08, 43.3], [-0.38, 4.73, 43.25], [-7.16, 7.76, 42.91], [-8.17, 0.16, 42.13], [-9.7, 5.49, 42.12], [-10.71, 8.65, 41.35], [-0.4, 6.3, 41.0], [-10.92, 3.95, 40.96], [-9.01, 8.53, 39.74], [-1.95, 7.92, 39.66], [-1.49, 0.24, 39.38], [-10.66, 0.76, 39.4], [-11.25, 9.15, 38.8], [-1.54, 5.77, 38.77], [-10.55, 6.68, 38.75], [-6.76, 8.33, 37.16], [-4.38, 9.25, 37.15], [-0.35, 0.49, 37.13], [-0.93, 8.89, 36.53], [-10.1, 9.41, 36.55], [-9.65, 1.73, 36.26], [-8.28, 6.47, 36.2], [-0.7, 5.69, 34.96], [-5.51, 8.71, 34.92], [-0.9, 1.0, 34.57], [-7.61, 9.51, 33.79], [-3.44, 9.48, 33.78], [-10.15, 7.26, 33.02], [-11.24, 4.92, 32.66], [-10.37, 2.56, 32.62], [-8.38, 7.13, 31.48], [-1.38, 6.52, 31.25], [-0.88, 9.56, 30.95], [-10.04, 10.13, 31.01], [-10.6, 7.74, 30.48], [-6.7, 9.78, 30.44], [-9.9, 5.29, 30.53], [-0.51, 1.49, 28.79], [-3.02, 7.57, 27.52], [-11.1, 9.76, 28.74], [-0.18, 7.35, 28.21], [-9.37, 7.97, 28.33], [-8.96, 0.37, 27.81], [-2.07, 10.24, 27.71], [-10.76, 4.36, 26.49], [-10.69, 1.94, 26.64], [-0.23, 10.16, 26.28], [-7.3, 9.05, 26.04]], "largest_force_eV_per_A": 0.053}, "notes_on_the_results": {"warnings": ["Alone, the slab of V₂Se₉ has states deep in its gap, as a face that isn't fully reconstructed does. Its bare levels, the dipole and the work may therefore be far from a real surface's, and so may the line-up where the crystals hardly bond.", "The joined cell has next to no gap in r²SCAN, so the offsets depend on how the states there are filled.", "The joined cell has rearranged, moving an atom of Se in V₂Se₉ by 1.5 Å, and another search could end elsewhere."]}, "run_times": ["structure search with the learned potential PET-MAD and D3 (252 atoms): 335 s on 16 vCPUs (Intel Xeon).", "r²SCAN+rVV10 potentials and edges of a bulk crystal in our DFT code, 2 runs (2 to 22 atoms): 4 to 25 s each on 16 vCPUs (AMD EPYC, Intel Xeon).", "HSE06 band edges of a bulk crystal in our DFT code (2 atoms): 9 s on 16 vCPUs (Intel Xeon).", "HSE06 band edges of a bulk crystal in our DFT code (22 atoms): 12 s on 60 vCPUs (AMD EPYC).", "r²SCAN+rVV10 relaxation of a slab in our DFT code, 3 runs (120 to 252 atoms): 102 to 2,060 s each on 16 vCPUs (Intel Xeon).", "r²SCAN+rVV10 single point of a slab in our DFT code, 3 runs (120 to 252 atoms): 71 to 478 s each on 16 vCPUs (Intel Xeon)."]}